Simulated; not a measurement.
{"material": "Fm-3m ScSe(100) on Pnma NdScO₃(001)", "family": "metals on semiconductors and insulators", "design": {"substrate": "NdScO3", "film": "ScSe", "fit": 1}, "method": "One abrupt interface between two stoichiometric slabs in vacuum, at 0 K, with the film strained to the substrate. Indices are on the axes of each space group's standard setting. Each crystal was relaxed beforehand in r²SCAN+rVV10 in VASP. The learned potential PET-MAD ranked its faces and endings, and with D3 chose the arrangement, and but for magnetic metals and some other magnets set the film's thinning and inner displacements and each slab's far face, which DFT holds as they are. r²SCAN+rVV10 in our DFT code (PAW, 480 eV, dipole correction) relaxed up to 6 Å on each side of the interface, and the same atoms of each slab alone, for up to three pairs of endings. The values are those of the pair with the highest work of separation less the cost of its two cuts, which is the potential's less what the bare slabs gain in DFT. Band edges are those of the unstrained bulk crystals in HSE06, plus any spin–orbit shift from r²SCAN in VASP, lined up by the atoms' potentials in each slab's middle, and followed to the interface along any field there.", "check_against_measurements": {"summary": "The barriers were compared with published measurements on 249 pairs, whatever face was measured and with a pair's two barriers related by its measured gap, and were 0.45 eV off for electrons and 0.53 for holes (root mean square), with the largest misses on wide gaps. Their differences between two substrates under one metal beat predicting none, though for electrons only narrowly without the gaps of over 5 eV, but those between two metals on one substrate didn't: they were 0.44 eV off against 0.38, though 70% of those measured at 0.2 eV or more had the right sign. The works were compared with those of 62 pairs, mostly from liquid drops on ceramics or glass and then raised by 28% (the median by which the solid metals' calculated surface energies exceed their liquids' measured surface tensions), and were 0.76 J/m² too high on average, most of all on nitrides, SiC and diamond, and their differences were worse than predicting none (1.04 against 0.54 J/m²). The dipole is unchecked. Where two metals' barriers were calculated to differ by 0.65 eV or more, the measured difference was typically a third of that, so a ranking of metals is the calculation's, and may not hold in real contacts. The 25 electron barriers that were calculated at 0.6 eV or less, with 1.5 eV or more for holes, were 0.5 eV too low on average. About a fifth of the library was added after this comparison: most of its magnets, ordered alloys and semimetals, every crystal of over 24 atoms, and those with Pr, Nd or a noble gas. Eleven electron barriers with those metals, seven of them Cr's, were then 0.77 eV off, or 0.43 without Cr on BN, which was 2.2 eV too low. Three more were stopped unfinished.", "properties": {"electron barrier": {"bar": "missed, with an error in a change of substrate of 0.63 eV, against a bar of 0.40 and 1.31 for predicting no change", "least_change_taken_as_resolved": "0.65 eV"}, "hole barrier": {"bar": "missed, with an error in a change of substrate of 0.80 eV, against a bar of 0.40 and 1.71 for predicting no change", "least_change_taken_as_resolved": "0.8 eV"}}, "failed": {"a barrier's change between two metals on one substrate": "an error of 0.44 eV, against a bar of 0.40 and 0.38 for predicting no change", "work of separation": "an error in a change of 1.04 J/m², against a bar of 0.45 and 0.54 for predicting no change"}}, "known_limit": "Against measurements of liquid metals on crystals with a gap, this method's works of separation did worse than predicting no change. They are those of ideal, clean faces, and can be many times the measured ones, above all on diamond, SiC and nitrides.", "warnings": ["The 4f electrons of Nd are held in the core, as for a trivalent atom, by pslibrary's PAW files with an added f projector that was set by agreement with VASP.", "In real NdScO₃, 4f levels can lie inside this gap, which may then be narrower by half an eV or more, and neither code has them.", "Nothing tests how far the two crystals would react in time, or whether this interface could be grown. Other faces, endings or oxygen contents can give very different values."], "substrate": {"formula": "NdScO3", "space_group": "Pnma", "lattice_lengths_A": [5.796, 8.004, 5.571], "face": "(001)", "cells_in_the_ending": 1, "outer_planes_before_relaxing": "O₂, O at 0.5 Å, Nd₂Sc₂ at 1.1 Å, O at 1.7 Å", "on_the_relaxed_bare_face": "each element's outermost atom lies at a depth of 0.0 Å for O, 0.5 Å for Nd and 0.8 Å for Sc", "hse06_gap_eV": 6.12, "r2scan_rvv10_gap_without_spin_orbit_coupling_eV": 4.91, "spin_orbit_coupling_included": true, "bare_ionisation_energy_eV": 6.48, "bare_electron_affinity_eV": 0.36}, "film": {"formula": "ScSe", "space_group": "Fm-3m", "lattice_lengths_A": [5.454, 5.454, 5.454], "face": "(100)", "cells_in_the_ending": 1, "outer_planes_before_relaxing": "ScSe, ScSe at 2.7 Å", "on_the_relaxed_bare_face": "each element's outermost atom lies at a depth of 0.0 Å for Se and 0.4 Å for Sc", "note": "The lattice lengths are the unstrained crystal's, and the bare levels the strained film's.", "bare_work_function_eV": 3.03}, "fit": "6 cells of ScSe(100) on 2 of NdScO₃(001), with [011] along [010], in 92.8 Å² and 200 atoms; the film is strained by +3.8% and +0.2% in the plane and −0.4% along its normal", "values": {"electron_barrier_eV": 2.28, "hole_barrier_eV": 3.84, "work_of_separation_J_per_m2": 1.33, "shortest_distance_across_A": 1.96, "interface_dipole_eV": 0.39}, "standard_errors": {}, "definitions": {"electron_barrier_eV": "The substrate's conduction edge less the Fermi level.", "hole_barrier_eV": "The Fermi level less the substrate's valence edge.", "work_of_separation_J_per_m2": "The energy to part the interface into two relaxed slabs, with the film still strained.", "shortest_distance_across_A": "The shortest distance between an atom of the substrate and one of the film.", "interface_dipole_eV": "How far joining raises the film's levels against the substrate's, from where a common vacuum level puts them."}, "search": ["the learned potential PET-MAD, with D3's dispersion, relaxed 32 placings, and has a work of separation of 1.31 J/m² for this one", "NdScO₃ ends, before relaxing and in one cell of its face, in O₂, O at 0.5 Å, Nd₂Sc₂ at 1.1 Å, O at 1.7 Å", "ScSe ends, before relaxing and in one cell of its face, in ScSe, ScSe at 2.7 Å", "the potential has no spin, and was given La in place of Nd"], "other_endings": [], "bonding": "shortest distance across 1.96 Å (Sc–O, the film's atom first); contacts within 1.17 times their covalent radii and 0.7 Å of both atoms' shortest: Sc–O 4.3 per nm² at 1.96–1.99 Å, Se–Nd 4.3 per nm² at 2.94–3.61 Å, Sc–Sc 2.2 per nm² at 3.56 Å", "structure": {"cell_A": [[0.0, 8.004, 0.0], [-11.591, 0.0, 0.0], [0.0, 0.0, 46.08]], "symbols": "O O O Nd Sc Sc Nd O O O O O O Nd Sc Sc Nd O O O O O O Nd Sc Sc Nd O O O O O O Nd Sc Sc Nd O O O O O O Nd Sc Sc Nd O O O O O O Nd Sc Sc Nd O O O O O O Nd Sc Sc Nd O O O O O O Nd Sc Sc Nd O O O O O O Nd Sc Sc Nd O O O O O O Nd Sc Sc Nd O O O O O O Nd Sc Sc Nd O O O O O O Nd Sc Sc Nd O O O O O O Nd Sc Sc Nd O O O O O O Nd Sc Sc Nd O O O Sc Se Sc Se Sc Se Sc Se Sc Se Sc Se Sc Se Sc Se Sc Se Sc Se Sc Se Sc Se Sc Se Sc Se Sc Se Sc Se Sc Se Sc Se Sc Se Sc Se Sc Se Sc Se Sc Se Sc Se Sc Se Sc Se Sc Se Sc Se Sc Se Sc Se", "substrate_atoms": 140, "positions_from_the_learned_potential_A": [[-3.72, 3.92, 7.11], [-3.71, 0.08, 7.11], [-6.05, 6.01, 7.37], [-2.69, 2.01, 7.95], [-5.52, 7.93, 7.98], [-5.52, 4.08, 7.98], [-2.66, 6.01, 7.71], [-0.18, 2.0, 8.09], [-1.64, 4.34, 9.14], [-1.64, 7.66, 9.14], [-4.69, 4.31, 9.76], [-4.69, 7.69, 9.75], [-3.12, 2.0, 10.23], [-0.28, 6.0, 10.73], [-2.88, 7.99, 10.79], [-2.88, 4.02, 10.79], [-5.54, 2.0, 10.81], [-2.7, 6.0, 11.35], [-1.16, 3.56, 11.94], [-1.16, 0.44, 11.94], [-4.05, 3.54, 12.52], [-4.05, 0.46, 12.52], [-5.56, 6.0, 13.01], [-2.57, 2.0, 13.53], [-5.8, 0.0, 13.62], [-5.8, 4.0, 13.62], [-3.23, 6.0, 13.7], [-0.23, 2.0, 14.22], [-1.74, 4.46, 14.72], [-1.74, 7.55, 14.72], [-4.64, 4.46, 15.3], [-4.64, 7.55, 15.3], [-3.13, 2.0, 15.8], [-0.33, 6.0, 16.32], [-2.9, 0.0, 16.4], [-2.9, 4.0, 16.4], [-5.47, 2.0, 16.49], [-2.67, 6.0, 17.01], [-1.15, 3.54, 17.5], [-1.15, 0.46, 17.5], [-4.05, 3.54, 18.09], [-4.05, 0.46, 18.09], [-5.56, 6.0, 18.58], [-2.57, 2.0, 19.1], [-5.8, 0.0, 19.19], [-5.8, 4.0, 19.19], [-3.23, 6.0, 19.27], [-0.23, 2.0, 19.8], [-1.74, 4.46, 20.29], [-1.74, 7.55, 20.29], [-4.62, 4.36, 20.88], [-4.62, 7.64, 20.88], [-3.01, 2.0, 21.55], [-0.25, 6.0, 22.01], [-2.87, 7.99, 21.96], [-2.87, 4.01, 21.96], [-5.5, 2.0, 22.04], [-2.7, 6.0, 22.49], [-1.1, 3.77, 23.12], [-1.09, 0.22, 23.12], [-3.96, 3.66, 23.74], [-3.96, 0.33, 23.74], [-5.42, 6.0, 24.34], [-2.59, 2.0, 24.75], [-5.78, 0.02, 24.61], [-5.78, 3.98, 24.61], [-3.01, 6.0, 24.74], [-0.16, 2.0, 24.91], [-2.02, 4.11, 25.9], [-2.02, 7.89, 25.9], [-9.51, 3.92, 7.11], [-9.51, 0.08, 7.11], [-0.26, 6.01, 7.37], [-8.48, 2.01, 7.95], [-11.32, 7.93, 7.98], [-11.32, 4.08, 7.98], [-8.45, 6.01, 7.71], [-5.98, 2.0, 8.09], [-7.44, 4.34, 9.14], [-7.43, 7.66, 9.14], [-10.48, 4.31, 9.76], [-10.48, 7.69, 9.75], [-8.91, 2.0, 10.23], [-6.07, 6.0, 10.73], [-8.68, 7.99, 10.79], [-8.67, 4.02, 10.79], [-11.33, 2.0, 10.81], [-8.49, 6.0, 11.35], [-6.96, 3.56, 11.94], [-6.96, 0.44, 11.94], [-9.85, 3.54, 12.52], [-9.85, 0.46, 12.52], [-11.36, 6.0, 13.01], [-8.37, 2.0, 13.53], [0.0, 0.0, 13.62], [0.0, 4.0, 13.62], [-9.02, 6.0, 13.7], [-6.03, 2.0, 14.22], [-7.54, 4.46, 14.72], [-7.54, 7.55, 14.72], [-10.44, 4.46, 15.3], [-10.44, 7.55, 15.3], [-8.93, 2.0, 15.8], [-6.12, 6.0, 16.32], [-8.69, 0.0, 16.4], [-8.69, 4.0, 16.4], [-11.26, 2.0, 16.49], [-8.46, 6.0, 17.01], [-6.95, 3.54, 17.5], [-6.95, 0.46, 17.5], [-9.85, 3.54, 18.09], [-9.85, 0.46, 18.09], [-11.36, 6.0, 18.58], [-8.37, 2.0, 19.1], [0.0, 0.0, 19.19], [0.0, 4.0, 19.19], [-9.02, 6.0, 19.27], [-6.03, 2.0, 19.8], [-7.54, 4.46, 20.29], [-7.54, 7.55, 20.29], [-10.44, 4.37, 20.94], [-10.44, 7.63, 20.93], [-8.91, 2.0, 21.62], [-6.1, 6.0, 21.87], [-8.7, 7.99, 22.04], [-8.7, 4.01, 22.04], [-11.36, 2.01, 22.1], [-8.56, 6.0, 22.6], [-6.85, 3.83, 22.96], [-6.84, 0.17, 22.96], [-9.71, 3.75, 23.95], [-9.7, 0.24, 23.96], [-11.41, 6.0, 24.5], [-8.47, 2.0, 25.06], [-0.01, 0.0, 24.91], [-0.01, 4.0, 24.91], [-8.79, 6.0, 24.94], [-6.07, 2.0, 24.81], [-7.27, 4.22, 25.97], [-7.26, 7.77, 25.97], [-2.59, 8.0, 38.64], [-0.66, 2.0, 38.97], [-0.66, 2.0, 36.2], [-2.59, 0.0, 36.08], [-2.59, 0.01, 33.45], [-0.66, 2.01, 33.45], [-0.64, 2.0, 30.76], [-2.61, 7.99, 30.68], [-2.33, 7.97, 27.87], [-0.59, 1.99, 28.06], [-10.32, 8.0, 38.64], [-8.39, 2.0, 38.97], [-8.38, 2.0, 36.2], [-10.32, 0.0, 36.08], [-10.32, 0.01, 33.45], [-8.39, 2.01, 33.45], [-8.42, 2.0, 30.79], [-10.32, 0.0, 30.85], [-10.36, 0.02, 28.3], [-8.46, 2.0, 28.08], [-6.46, 8.0, 38.64], [-4.52, 2.0, 38.97], [-4.52, 2.0, 36.2], [-6.46, 0.0, 36.08], [-6.46, 0.01, 33.45], [-4.52, 2.01, 33.45], [-4.5, 1.99, 30.69], [-6.44, 8.0, 30.66], [-6.7, 7.91, 27.86], [-4.49, 1.99, 27.81], [-2.59, 4.0, 38.64], [-0.66, 6.0, 38.97], [-0.66, 6.0, 36.2], [-2.59, 4.0, 36.08], [-2.59, 4.01, 33.45], [-0.66, 6.01, 33.45], [-0.62, 6.0, 30.77], [-2.61, 4.01, 30.68], [-2.32, 4.02, 27.87], [-0.55, 6.0, 28.07], [-10.32, 4.0, 38.64], [-8.39, 6.0, 38.97], [-8.38, 6.0, 36.2], [-10.32, 4.0, 36.08], [-10.32, 4.01, 33.45], [-8.39, 6.01, 33.45], [-8.43, 5.99, 30.82], [-10.33, 3.99, 30.85], [-10.36, 3.97, 28.29], [-8.55, 6.0, 28.15], [-6.46, 4.0, 38.64], [-4.52, 6.0, 38.97], [-4.52, 6.0, 36.2], [-6.46, 4.0, 36.08], [-6.46, 4.01, 33.45], [-4.52, 6.01, 33.45], [-4.53, 6.0, 30.71], [-6.44, 3.99, 30.66], [-6.71, 4.09, 27.86], [-4.52, 6.0, 27.81]], "relaxed_positions_A": [[-3.72, 3.92, 7.11], [-3.71, 0.08, 7.11], [-6.05, 6.01, 7.37], [-2.69, 2.01, 7.95], [-5.52, 7.93, 7.98], [-5.52, 4.08, 7.98], [-2.66, 6.01, 7.71], [-0.18, 2.0, 8.09], [-1.64, 4.34, 9.14], [-1.64, 7.66, 9.14], [-4.69, 4.31, 9.76], [-4.69, 7.69, 9.75], [-3.12, 2.0, 10.23], [-0.28, 6.0, 10.73], [-2.88, 7.99, 10.79], [-2.88, 4.02, 10.79], [-5.54, 2.0, 10.81], [-2.7, 6.0, 11.35], [-1.16, 3.56, 11.94], [-1.16, 0.44, 11.94], [-4.05, 3.54, 12.52], [-4.05, 0.46, 12.52], [-5.56, 6.0, 13.01], [-2.57, 2.0, 13.53], [-5.8, 0.0, 13.62], [-5.8, 4.0, 13.62], [-3.23, 6.0, 13.7], [-0.23, 2.0, 14.22], [-1.74, 4.46, 14.72], [-1.74, 7.55, 14.72], [-4.64, 4.46, 15.3], [-4.64, 7.55, 15.3], [-3.13, 2.0, 15.8], [-0.33, 6.0, 16.32], [-2.9, 0.0, 16.4], [-2.9, 4.0, 16.4], [-5.47, 2.0, 16.49], [-2.67, 6.0, 17.01], [-1.15, 3.54, 17.5], [-1.15, 0.46, 17.5], [-4.05, 3.54, 18.09], [-4.05, 0.46, 18.09], [-5.56, 6.0, 18.58], [-2.57, 2.0, 19.1], [-5.8, 0.0, 19.19], [-5.8, 4.0, 19.19], [-3.23, 6.0, 19.27], [-0.23, 2.0, 19.8], [-1.74, 4.46, 20.29], [-1.74, 7.55, 20.29], [-4.58, 4.46, 20.83], [-4.59, 7.55, 20.83], [-3.11, 2.0, 21.42], [-0.28, 6.0, 21.95], [-2.88, 8.0, 21.93], [-2.88, 4.01, 21.93], [-5.46, 2.0, 22.05], [-2.64, 6.0, 22.51], [-1.08, 3.69, 23.03], [-1.08, 0.31, 23.03], [-3.98, 3.59, 23.69], [-3.98, 0.42, 23.69], [-5.39, 6.0, 24.22], [-2.53, 2.0, 24.67], [-5.84, 0.03, 24.52], [-5.84, 3.97, 24.52], [-3.1, 6.0, 24.7], [-0.17, 2.0, 24.91], [-2.06, 4.13, 25.8], [-2.06, 7.87, 25.8], [-9.51, 3.92, 7.11], [-9.51, 0.08, 7.11], [-0.26, 6.01, 7.37], [-8.48, 2.01, 7.95], [-11.32, 7.93, 7.98], [-11.32, 4.08, 7.98], [-8.45, 6.01, 7.71], [-5.98, 2.0, 8.09], [-7.44, 4.34, 9.14], [-7.43, 7.66, 9.14], [-10.48, 4.31, 9.76], [-10.48, 7.69, 9.75], [-8.91, 2.0, 10.23], [-6.07, 6.0, 10.73], [-8.68, 7.99, 10.79], [-8.67, 4.02, 10.79], [-11.33, 2.0, 10.81], [-8.49, 6.0, 11.35], [-6.96, 3.56, 11.94], [-6.96, 0.44, 11.94], [-9.85, 3.54, 12.52], [-9.85, 0.46, 12.52], [-11.36, 6.0, 13.01], [-8.37, 2.0, 13.53], [0.0, 0.0, 13.62], [0.0, 4.0, 13.62], [-9.02, 6.0, 13.7], [-6.03, 2.0, 14.22], [-7.54, 4.46, 14.72], [-7.54, 7.55, 14.72], [-10.44, 4.46, 15.3], [-10.44, 7.55, 15.3], [-8.93, 2.0, 15.8], [-6.12, 6.0, 16.32], [-8.69, 0.0, 16.4], [-8.69, 4.0, 16.4], [-11.26, 2.0, 16.49], [-8.46, 6.0, 17.01], [-6.95, 3.54, 17.5], [-6.95, 0.46, 17.5], [-9.85, 3.54, 18.09], [-9.85, 0.46, 18.09], [-11.36, 6.0, 18.58], [-8.37, 2.0, 19.1], [0.0, 0.0, 19.19], [0.0, 4.0, 19.19], [-9.02, 6.0, 19.27], [-6.03, 2.0, 19.8], [-7.54, 4.46, 20.29], [-7.54, 7.55, 20.29], [-10.42, 4.45, 20.89], [-10.42, 7.55, 20.89], [-8.91, 2.0, 21.45], [-6.15, 6.0, 21.83], [-8.69, 7.99, 22.01], [-8.69, 4.02, 22.01], [-11.25, 2.0, 22.14], [-8.5, 6.0, 22.65], [-6.77, 3.83, 22.81], [-6.77, 0.17, 22.81], [-9.76, 3.62, 23.79], [-9.76, 0.38, 23.79], [-11.38, 6.0, 24.34], [-8.6, 2.0, 25.09], [-0.02, 0.01, 24.82], [-0.02, 4.0, 24.81], [-8.91, 6.0, 24.96], [-6.24, 2.0, 24.68], [-7.33, 4.27, 25.86], [-7.33, 7.74, 25.86], [-2.63, 7.99, 38.58], [-0.7, 1.99, 38.91], [-0.7, 1.99, 36.14], [-2.63, -0.01, 36.02], [-2.63, -0.0, 33.38], [-0.7, 2.0, 33.38], [-0.8, 2.0, 30.68], [-2.66, 7.99, 30.6], [-2.41, 7.98, 27.75], [-0.67, 2.0, 27.96], [-10.36, 7.99, 38.58], [-8.43, 1.99, 38.91], [-8.43, 1.99, 36.14], [-10.36, -0.01, 36.02], [-10.36, -0.0, 33.38], [-8.43, 2.0, 33.38], [-8.4, 2.0, 30.71], [-10.38, 0.01, 30.75], [-10.42, 0.02, 28.17], [-8.5, 2.0, 28.03], [-6.5, 7.99, 38.58], [-4.56, 1.99, 38.91], [-4.56, 1.99, 36.14], [-6.5, -0.01, 36.02], [-6.5, -0.0, 33.38], [-4.57, 2.0, 33.38], [-4.53, 2.0, 30.57], [-6.48, 8.0, 30.6], [-6.81, 7.89, 27.74], [-4.54, 2.0, 27.66], [-2.63, 3.99, 38.58], [-0.7, 5.99, 38.91], [-0.7, 5.99, 36.14], [-2.63, 3.99, 36.02], [-2.63, 4.0, 33.38], [-0.7, 6.0, 33.38], [-0.75, 6.0, 30.67], [-2.66, 4.01, 30.6], [-2.42, 4.02, 27.75], [-0.61, 6.0, 27.96], [-10.36, 3.99, 38.58], [-8.43, 5.99, 38.91], [-8.43, 5.99, 36.14], [-10.36, 3.99, 36.02], [-10.36, 4.0, 33.38], [-8.43, 6.0, 33.38], [-8.42, 6.0, 30.73], [-10.38, 3.99, 30.75], [-10.42, 3.98, 28.17], [-8.63, 6.0, 28.09], [-6.5, 3.99, 38.58], [-4.56, 5.99, 38.91], [-4.56, 5.99, 36.14], [-6.5, 3.99, 36.02], [-6.5, 4.0, 33.38], [-4.57, 6.0, 33.38], [-4.55, 6.0, 30.6], [-6.48, 4.0, 30.6], [-6.81, 4.11, 27.74], [-4.59, 6.0, 27.68]], "largest_force_eV_per_A": 0.051}, "run_times": ["structure search with the learned potential PET-MAD and D3 (200 atoms): 382 s on 16 vCPUs (AMD EPYC).", "r²SCAN+rVV10 potentials and edges of a bulk crystal in our DFT code (20 atoms): 8 s on 16 vCPUs (AMD EPYC).", "HSE06 band edges of a bulk crystal in our DFT code (20 atoms): 75 s on 60 vCPUs (AMD EPYC).", "r²SCAN+rVV10 relaxation of a slab in our DFT code, 3 runs (60 to 200 atoms): 99 to 1,290 s each on 16 vCPUs (AMD EPYC).", "r²SCAN+rVV10 single point of a slab in our DFT code (200 atoms): 458 s on 60 vCPUs (Intel Xeon).", "r²SCAN+rVV10 single point of a slab in our DFT code, 2 runs (60 to 140 atoms): 94 to 172 s each on 16 vCPUs (AMD EPYC)."]}